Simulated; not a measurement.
{"series": "Adsorption of the chlorosilanes on Ru(0001), with a full layer of H in fcc hollows, beyond DFT", "what_changes": "the number of Cl", "about": "These values are gathered from the members' own records, and the series may have further members that aren't given here. A pair of members is compared in the methods that have both. The methods disagree on it if two put it in opposite orders, each by more than any stated margin, and it's otherwise too close to tell if one is within that margin. Signs are counted likewise. A percentage is null where the mean size is within the margin. Agreement between methods doesn't show that they're right.", "quantities": [{"quantity": "adsorption energy, in eV", "methods_and_checks": ["Plane-wave PAW DFT, with one adsorbate in a periodic slab's cell. A learned potential proposed the poses, r²SCAN+rVV10 relaxed the best, and the other functionals took its lowest structure, which they relaxed again on metals and left as it was elsewhere, so another form may be lower in them. Each value is for the lowest structure found in which the adsorbate stays whole, counted from the clean slab and the free adsorbate, and is negative for binding. A member that reacted in every start, or in effect in its lowest structure, is missing. Reactions weren't searched for and no barrier was calculated, so a member with no remark on a lower product may be only metastable too. Members can also differ in their cell, as each one's coverage shows, and unlike surfaces in their slab's thickness and in how fully they're ended. The methods beyond DFT are single points on r²SCAN+rVV10's structures. The RPA takes the whole slab and PBEsol's orbitals, and rSE adds renormalised single excitations. A CCSD(T)-corrected value is RPA+rSE's on the slab, or failing that r²SCAN+rVV10's, plus CCSD(T)'s difference from it on a capped cluster."], "members": [{"member": "SiH4", "note": "1.0 per nm²; no bond to the surface; in r²SCAN+rVV10 its class is unchecked against measurements; in RPA its class is unchecked against measurements", "RPA": -0.16, "r²SCAN+rVV10": -0.22, "rev-vdW-DF2": -0.19, "vdW-DF2": -0.19}, {"member": "SiCl4", "note": "1.0 per nm²; no bond to the surface; in r²SCAN+rVV10 its class is unchecked against measurements; in RPA its class is unchecked against measurements", "RPA": -0.35, "r²SCAN+rVV10": -0.44, "rev-vdW-DF2": -0.37, "vdW-DF2": -0.37}], "agreement": {"margin": 0.05, "all methods": {"on_each_member's_sign": {"agree": 2, "disagree": 0}, "on_each_pair's_order": {"agree": 1, "disagree": 0}}, "r²SCAN+rVV10 against RPA": {"on_each_member's_sign": {"agree": 2, "disagree": 0}, "on_each_pair's_order": {"agree": 1, "disagree": 0}, "mean_difference": -0.075, "mean_absolute_difference_as_percent_of_the_mean_size": 29.4, "mean_absolute_difference_in_changes_between_members_as_percent_of_their_mean_size": 15.8}, "rev-vdW-DF2 against RPA": {"on_each_member's_sign": {"agree": 2, "disagree": 0}, "on_each_pair's_order": {"agree": 1, "disagree": 0}, "mean_difference": -0.025, "mean_absolute_difference_as_percent_of_the_mean_size": 9.8, "mean_absolute_difference_in_changes_between_members_as_percent_of_their_mean_size": 5.3}, "vdW-DF2 against RPA": {"on_each_member's_sign": {"agree": 2, "disagree": 0}, "on_each_pair's_order": {"agree": 1, "disagree": 0}, "mean_difference": -0.025, "mean_absolute_difference_as_percent_of_the_mean_size": 9.8, "mean_absolute_difference_in_changes_between_members_as_percent_of_their_mean_size": 5.3}}}]}